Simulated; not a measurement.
{"subject": "Diffusion of Cl along the (11-22)[1-100] symmetric tilt boundary of Ru (hcp)", "series": ["Solutes and the host's own atoms diffusing along the (11-22)[1-100] symmetric tilt boundary of Ru (hcp), in which the moving element changes", "Diffusion of Cl along grain boundaries of Ru (hcp), in which the boundary changes", "Diffusion of Cl along the (11-22)[1-100] symmetric tilt boundary of metals, in which the host changes"], "method": "Plane-wave PAW r²SCAN, at a cutoff of 450 eV, with no spin–orbit coupling, zero-point energy, tunnelling or entropy. The periodic cell has 176 sites and one defect, 10.1 Å from its images. Its size is fixed, as are the atoms at its second boundary, 12.7 Å away. The perfect crystal's cell has 96 sites, and meshes that are about as dense. A learned potential proposed the defect's forms and the hops between them, some of several atoms at once, within about 4.5 Å of the boundary. An optimiser of ours then relaxed on r²SCAN's forces the forms that might be lowest, and the forms and saddles of the lowest routes, aiming at 0.03 eV/Å, on 4 k-points and with a Gaussian smearing of 0.25 eV. Those runs had no spin. Hops in which atoms pass from site to site in a ring round the cell were left out. Each relaxed hop was traced from end to end, in steps that move no atom by more than about 1 Å, so a short one may have no points but its ends and its top. No frequencies were calculated. Each energy is a single point on 25 k-points, with a search for lower electronic states, extrapolated from a smearing of 0.15 eV. There the program solves a few k-points and interpolates to the rest, and the search's trials take a coarser mesh. The other methods are such single points on r²SCAN's deciding structures, on 25 k-points, scaled to their own volume of Ru: PBEsol (390 eV, lengths × 0.9954) and RPBE (390 eV, lengths × 1.0116). Lengths, charges and moments are r²SCAN's. A route is a chain of hops that carries Cl on without end, at least partly along the named direction, and its migration barrier is its highest point over that defect's lowest form. A guest and its vacancy or extra atom travel together, within about half the cell's width, so routes on which they part are left out. Each activation energy counts from the lowest state in its own cell, so where the boundary binds the mover it can have a higher one than the crystal and still carry more. An activation energy adds the cost of forming that defect from the lowest state of Cl in the same cell, with the host's atoms taken from or given to the perfect crystal.", "known_errors": "In random cases without a gap, a second search, twice as hard and on another potential, changed the easiest direction's value by 0.03 eV on average (2% of the mean value), and by over 0.1 eV in 4 of 32, and the other direction's by 0.02 eV on average (1% of the mean value), and by over 0.1 eV in 3 of 32. In tests, mostly of metals' grain boundaries, a new search in a cell of about twice the area changed the easiest direction's value by 0.15 eV on average (8% of the mean value), and by over 0.1 eV in 7 of 12, and the other direction's by 0.13 eV on average (6% of the mean value), and by over 0.1 eV in 3 of 11. One ordered boundary or interface at 0 K isn't a real one, which is more disordered and has many routes.", "lab_check": "This sort missed its lab check, of activation energies in metals. Differences between guests in one metal were off by 0.41 eV, or 148% of their measured size. Differences between metals' self-diffusion were off by 0.50 eV, or 54% of their measured size. Most guests' measurements are of the triple product, which includes segregation, and were compared with the route's top over the guest in the perfect crystal. The median of three of our higher-energy boundaries stood for a polycrystal. Each was taken in its easiest direction, though a real polycrystal needs the harder ones too.", "clean_boundary": {"method": "r²SCAN", "crystal": "hcp", "disorientation_deg": 64.8, "energy_J_m2": 0.768, "excess_volume_A": 0.13, "work_of_separation_J_m2": 6.07, "roomiest_hole_radius_A": 2.03, "roomiest_hole_radius_in_the_bulk_A": 1.89, "repeat_in_coincidence_cells": 1, "found_by": "A search of 2,347 trials on interatomic potentials, ranked by the learned PET-MAD, varied the grains' slide, the boundary's number of atoms and its repeat, at the crystal's composition. r²SCAN relaxed the lowest candidates, and this is the lowest of those that ended soundly, or the simplest that ties with it."}, "in_the_perfect_crystal": [{"defect": "Cl on a site", "searched": {"PET-MAD": {"starts": 5, "forms": 1}, "r²SCAN": {"forms": 1}}, "forms": [{"form": "A", "Cl": {"neighbours_A": {"Ru": [2.31, 2.31, 2.31]}, "next_atom_beyond_those_A": 2.82, "Voronoi_volume_A3": 14.2, "from_the_nearest_Ru_site_A": 0.53, "Bader_charge_e": -0.48}, "over_the_lowest_form_eV": {"r²SCAN": 0.0}}], "lowest_form_over_the_lowest_state_of_Cl_here_eV": {"r²SCAN": 0.0, "PBEsol": 0.0, "RPBE": 0.0}}, {"defect": "Cl in place of Ru, with one Ru vacancy", "searched": {"PET-MAD": {"starts": 40, "forms": 15, "paths": 61}, "r²SCAN": {"forms": 2, "paths": 2, "further_tops_looked_at": 4}}, "forms": [{"form": "A", "Cl": {"neighbours_A": {"Ru": [2.37, 2.37, 2.37, 2.37]}, "next_atom_beyond_those_A": 3.05, "Voronoi_volume_A3": 17.1, "from_the_nearest_Ru_site_A": 1.31, "Bader_charge_e": -0.52}, "emptiest_Ru_site_before_it_was_emptied": {"neighbours_A": {"Ru": [2.64, 2.64, 2.64, 2.64, 2.64, 2.64, 2.7, 2.7, 2.7, 2.7, 2.7, 2.7]}, "next_atom_beyond_those_A": 3.78, "Voronoi_volume_A3": 13.5}, "nearest_atom_to_that_site_now_A": 1.33, "Cl_to_that_A": 1.33, "over_the_lowest_form_eV": {"r²SCAN": 0.0}}, {"form": "B", "Cl": {"neighbours_A": {"Ru": [2.34, 2.34, 2.34, 2.51, 2.96, 2.96, 2.97, 2.97]}, "next_atom_beyond_those_A": 3.54, "Voronoi_volume_A3": 16.9, "from_the_nearest_Ru_site_A": 1.35, "Bader_charge_e": -0.53}, "emptiest_Ru_site_before_it_was_emptied": {"neighbours_A": {"Ru": [2.64, 2.64, 2.64, 2.64, 2.64, 2.64, 2.7, 2.7, 2.7, 2.7, 2.7, 2.7]}, "next_atom_beyond_those_A": 3.78, "Voronoi_volume_A3": 13.5}, "nearest_atom_to_that_site_now_A": 1.35, "Cl_to_that_A": 1.35, "over_the_lowest_form_eV": {"r²SCAN": 0.09}}], "lowest_form_over_the_lowest_state_of_Cl_here_eV": {"r²SCAN": 1.2, "PBEsol": 1.57, "RPBE": 1.21}, "main_hops": [{"hop": 1, "between_forms": ["B", "B"], "atoms_that_move_A": [["Ru", 2.81], ["Cl", 1.24]], "Cl_at_the_top": {"neighbours_A": {"Ru": [2.3, 2.39, 2.39, 2.4, 2.4, 2.79, 2.81, 2.9, 2.9, 2.9, 2.9]}, "next_atom_beyond_those_A": 3.6, "Voronoi_volume_A3": 12.8, "Bader_charge_e": -0.57}, "top_over_its_two_ends_eV": {"r²SCAN": [2.84, 2.84]}, "top_over_the_lowest_form_eV": {"r²SCAN": 2.93}}, {"hop": 2, "between_forms": ["A", "B"], "atoms_that_move_A": [["Ru", 2.73], ["Cl", 1.34]], "Cl_at_the_top": {"neighbours_A": {"Ru": [2.33, 2.4, 2.42, 2.44, 2.46]}, "next_atom_beyond_those_A": 2.76, "Voronoi_volume_A3": 13.5, "Bader_charge_e": -0.55}, "top_over_its_two_ends_eV": {"r²SCAN": [2.97, 2.88]}, "top_over_the_lowest_form_eV": {"r²SCAN": 2.97}}], "lowest_route_in_any_direction": {"hops_in_a_repeat": 3, "repeat_A": 2.7, "highest_hop": 2, "migration_barrier_eV": {"r²SCAN": 2.97, "PBEsol": 2.86, "RPBE": 2.73}}}, {"defect": "Cl as an interstitial, or on a site beside an interstitial Ru atom", "searched": {"PET-MAD": {"starts": 57, "forms": 6, "paths": 45}, "r²SCAN": {"forms": 2, "paths": 1}}, "forms": [{"form": "A", "Cl": {"neighbours_A": {"Ru": [2.11, 2.11, 2.11, 2.18, 2.18, 2.18]}, "next_atom_beyond_those_A": 3.3, "Voronoi_volume_A3": 9.9, "from_the_nearest_Ru_site_A": 1.81, "Bader_charge_e": -0.65}, "over_the_lowest_form_eV": {"r²SCAN": 0.0}}, {"form": "B", "Cl": {"neighbours_A": {"Ru": [2.04, 2.06, 2.06, 2.06]}, "next_atom_beyond_those_A": 2.77, "Voronoi_volume_A3": 11.5, "from_the_nearest_Ru_site_A": 1.51, "Bader_charge_e": -0.51}, "over_the_lowest_form_eV": {"r²SCAN": 0.1}}], "lowest_form_over_the_lowest_state_of_Cl_here_eV": {"r²SCAN": 3.12, "PBEsol": 3.12, "RPBE": 3.0}, "main_hops": [{"hop": 1, "between_forms": ["A", "B"], "atoms_that_move_A": [["Cl", 1.67]], "Cl_at_the_top": {"neighbours_A": {"Ru": [2.03, 2.03, 2.03]}, "next_atom_beyond_those_A": 2.45, "Voronoi_volume_A3": 10.7, "Bader_charge_e": -0.61}, "top_over_its_two_ends_eV": {"r²SCAN": [0.89, 0.79]}, "top_over_the_lowest_form_eV": {"r²SCAN": 0.89}}], "lowest_route_in_any_direction": {"hops_in_a_repeat": 2, "repeat_A": 2.7, "highest_hop": 1, "migration_barrier_eV": {"r²SCAN": 0.89, "PBEsol": 0.96, "RPBE": 0.82}}}], "at_the_boundary": [{"defect": "Cl on a site", "searched": {"PET-MAD": {"starts": 20, "forms": 6}, "r²SCAN": {"forms": 1}}, "forms": [{"form": "A", "Cl": {"height_A": 0.94, "neighbours_A": {"Ru": [2.29, 2.37, 2.38, 2.48]}, "next_atom_beyond_those_A": 2.81, "Voronoi_volume_A3": 14.6, "from_the_nearest_Ru_site_A": 0.6, "Bader_charge_e": -0.5}, "over_the_lowest_form_eV": {"r²SCAN": 0.0}}], "lowest_form_over_the_lowest_state_of_Cl_here_eV": {"r²SCAN": 0.0, "PBEsol": 0.0, "RPBE": 0.0}}, {"defect": "Cl in place of Ru, with one Ru vacancy", "searched": {"PET-MAD": {"starts": 164, "forms": 119, "paths": 537}, "r²SCAN": {"forms": 9, "paths": 10, "further_tops_looked_at": 2}}, "forms": [{"form": "A", "Cl": {"height_A": 0.01, "neighbours_A": {"Ru": [2.41, 2.42, 2.47]}, "next_atom_beyond_those_A": 2.87, "Voronoi_volume_A3": 18.1, "from_the_nearest_Ru_site_A": 1.25, "Bader_charge_e": -0.52}, "emptiest_Ru_site_before_it_was_emptied": {"height_A": 1.25, "neighbours_A": {"Ru": [2.5, 2.61, 2.63, 2.65, 2.65, 2.67, 2.67, 2.67, 2.68, 2.75, 2.76]}, "next_atom_beyond_those_A": 3.64, "Voronoi_volume_A3": 13.8}, "nearest_atom_to_that_site_now_A": 1.26, "Cl_to_that_A": 1.26, "over_the_lowest_form_eV": {"r²SCAN": 0.0}}, {"form": "B", "Cl": {"height_A": 0.94, "neighbours_A": {"Ru": [2.33, 2.35, 2.41, 2.55]}, "next_atom_beyond_those_A": 2.92, "Voronoi_volume_A3": 17.6, "from_the_nearest_Ru_site_A": 1.15, "Bader_charge_e": -0.52}, "emptiest_Ru_site_before_it_was_emptied": {"height_A": 2.32, "neighbours_A": {"Ru": [2.61, 2.65, 2.65, 2.65, 2.66, 2.67, 2.68, 2.69, 2.71, 2.72, 2.73, 2.73]}, "next_atom_beyond_those_A": 3.73, "Voronoi_volume_A3": 13.6}, "nearest_atom_to_that_site_now_A": 1.6, "Cl_to_that_A": 1.6, "over_the_lowest_form_eV": {"r²SCAN": 0.43}}, {"form": "C", "Cl": {"height_A": 0.93, "neighbours_A": {"Ru": [2.27, 2.29, 2.33, 2.54, 2.72]}, "next_atom_beyond_those_A": 2.87, "Voronoi_volume_A3": 14.6, "from_the_nearest_Ru_site_A": 0.67, "Bader_charge_e": -0.52}, "emptiest_Ru_site_before_it_was_emptied": {"height_A": 1.25, "neighbours_A": {"Ru": [2.5, 2.61, 2.63, 2.65, 2.65, 2.67, 2.67, 2.67, 2.68, 2.75, 2.76]}, "next_atom_beyond_those_A": 3.64, "Voronoi_volume_A3": 13.8}, "nearest_atom_to_that_site_now_A": 2.41, "Cl_to_that_A": 3.14, "over_the_lowest_form_eV": {"r²SCAN": 1.29}}, {"form": "D", "Cl": {"height_A": 1.69, "neighbours_A": {"Ru": [2.32, 2.35, 2.38, 2.4]}, "next_atom_beyond_those_A": 2.78, "Voronoi_volume_A3": 14.3, "from_the_nearest_Ru_site_A": 0.68, "Bader_charge_e": -0.52}, "emptiest_Ru_site_before_it_was_emptied": {"height_A": 1.25, "neighbours_A": {"Ru": [2.5, 2.61, 2.63, 2.65, 2.65, 2.67, 2.67, 2.67, 2.68, 2.75, 2.76]}, "next_atom_beyond_those_A": 3.64, "Voronoi_volume_A3": 13.8}, "nearest_atom_to_that_site_now_A": 2.35, "Cl_to_that_A": 3.67, "over_the_lowest_form_eV": {"r²SCAN": 2.02}}], "lowest_form_over_the_lowest_state_of_Cl_here_eV": {"r²SCAN": 0.99, "PBEsol": 1.32, "RPBE": 0.96}, "main_hops": [{"hop": 1, "between_forms": ["A", "C"], "atoms_that_move_A": [["Ru", 2.62], ["Cl", 1.12]], "Cl_at_the_top": {"height_A": 0.54, "neighbours_A": {"Ru": [2.26, 2.27, 2.41]}, "next_atom_beyond_those_A": 2.69, "Voronoi_volume_A3": 15.5, "Bader_charge_e": -0.5}, "top_over_its_two_ends_eV": {"r²SCAN": [2.22, 0.93]}, "top_over_the_lowest_form_eV": {"r²SCAN": 2.22}}, {"hop": 2, "between_forms": ["B", "one that isn't listed"], "atoms_that_move_A": [["Ru", 2.85], ["Cl", 1.11]], "Cl_at_the_top": {"height_A": 0.07, "neighbours_A": {"Ru": [2.39, 2.4, 2.4, 2.48]}, "next_atom_beyond_those_A": 2.74, "Voronoi_volume_A3": 15.2, "Bader_charge_e": -0.53}, "top_over_the_lowest_form_eV": {"r²SCAN": 2.91}}, {"hop": 3, "between_forms": ["B", "D"], "atoms_that_move_A": [["Ru", 2.78], ["Cl", 1.08]], "Cl_at_the_top": {"height_A": 1.42, "neighbours_A": {"Ru": [2.31, 2.36, 2.36, 2.38, 2.57]}, "next_atom_beyond_those_A": 2.96, "Voronoi_volume_A3": 15.2, "Bader_charge_e": -0.52}, "top_over_its_two_ends_eV": {"r²SCAN": [2.5, 0.92]}, "top_over_the_lowest_form_eV": {"r²SCAN": 2.94}}], "lowest_route_along_[1-100]": {"hops_in_a_repeat": 7, "repeat_A": {"[1-100]": 4.68, "[11-2-3]": 0.0}, "highest_hop": 3, "migration_barrier_eV": {"r²SCAN": 2.94, "PBEsol": 2.96, "RPBE": 2.76}}, "lowest_route_along_[11-2-3]": {"hops_in_a_repeat": 8, "repeat_A": {"[1-100]": 0.0, "[11-2-3]": 5.05}, "highest_hop": 1, "migration_barrier_eV": {"r²SCAN": 2.22, "PBEsol": 2.16, "RPBE": 2.04}}}, {"defect": "Cl as an interstitial, or on a site beside an interstitial Ru atom", "searched": {"PET-MAD": {"starts": 126, "forms": 33, "paths": 349}, "r²SCAN": {"forms": 4, "paths": 5, "further_tops_looked_at": 10}}, "forms": [{"form": "A", "Cl": {"height_A": 0.0, "neighbours_A": {"Ru": [2.19, 2.2, 2.21, 2.25, 2.25, 2.26]}, "next_atom_beyond_those_A": 2.66, "Voronoi_volume_A3": 10.3, "from_the_nearest_Ru_site_A": 1.94, "Bader_charge_e": -0.67}, "over_the_lowest_form_eV": {"r²SCAN": 0.0}}, {"form": "B", "Cl": {"height_A": 0.01, "neighbours_A": {"Ru": [2.1, 2.15, 2.16, 2.19, 2.2]}, "next_atom_beyond_those_A": 3.19, "Voronoi_volume_A3": 12.2, "from_the_nearest_Ru_site_A": 1.39, "Bader_charge_e": -0.56}, "over_the_lowest_form_eV": {"r²SCAN": 0.79}}, {"form": "C", "Cl": {"height_A": 0.2, "neighbours_A": {"Ru": [2.18, 2.18, 2.21, 2.34, 2.41]}, "next_atom_beyond_those_A": 2.8, "Voronoi_volume_A3": 12.7, "from_the_nearest_Ru_site_A": 0.81, "Bader_charge_e": -0.57}, "Ru_atom_farthest_off_a_site": {"height_A": 0.01, "neighbours_A": {"Cl": [2.18], "Ru": [2.29, 2.52, 2.54, 2.57, 2.6, 2.61, 2.63]}, "next_atom_beyond_those_A": 2.94, "Voronoi_volume_A3": 12.4, "from_the_nearest_Ru_site_A": 1.42}, "Cl_to_that_A": 2.18, "host_atoms_well_off_their_sites": 1, "over_the_lowest_form_eV": {"r²SCAN": 0.86}}, {"form": "D", "Cl": {"height_A": 1.31, "neighbours_A": {"Ru": [2.09, 2.1, 2.11, 2.14]}, "next_atom_beyond_those_A": 2.66, "Voronoi_volume_A3": 12.1, "from_the_nearest_Ru_site_A": 1.39, "Bader_charge_e": -0.53}, "over_the_lowest_form_eV": {"r²SCAN": 1.21}}], "lowest_form_over_the_lowest_state_of_Cl_here_eV": {"r²SCAN": 1.58, "PBEsol": 1.41, "RPBE": 1.54}, "main_hops": [{"hop": 1, "between_forms": ["A", "B"], "atoms_that_move_A": [["Cl", 1.95]], "Cl_at_the_top": {"height_A": 0.01, "neighbours_A": {"Ru": [2.07, 2.11, 2.11]}, "next_atom_beyond_those_A": 2.58, "Voronoi_volume_A3": 12.3, "Bader_charge_e": -0.57}, "top_over_its_two_ends_eV": {"r²SCAN": [1.39, 0.6]}, "top_over_the_lowest_form_eV": {"r²SCAN": 1.39}}, {"hop": 2, "between_forms": ["D", "C"], "atoms_that_move_A": [["Cl", 1.83], ["Ru", 1.37]], "Cl_at_the_top": {"height_A": 1.01, "neighbours_A": {"Ru": [2.07, 2.07, 2.12, 2.17, 2.46]}, "next_atom_beyond_those_A": 2.85, "Voronoi_volume_A3": 11.9, "Bader_charge_e": -0.56}, "top_over_its_two_ends_eV": {"r²SCAN": [0.87, 1.22]}, "top_over_the_lowest_form_eV": {"r²SCAN": 2.08}}], "lowest_route_along_[1-100]": {"hops_in_a_repeat": 5, "repeat_A": {"[1-100]": 4.68, "[11-2-3]": 5.05}, "highest_hop": 2, "migration_barrier_eV": {"r²SCAN": 2.08, "PBEsol": 2.37, "RPBE": 1.93}}, "lowest_route_along_[11-2-3]": {"hops_in_a_repeat": 4, "repeat_A": {"[1-100]": 0.0, "[11-2-3]": 5.05}, "highest_hop": 1, "migration_barrier_eV": {"r²SCAN": 1.39, "PBEsol": 1.6, "RPBE": 1.28}}}], "result": {"in the perfect crystal": {"carried_in_r²SCAN_by": "Cl as an interstitial, or on a site beside an interstitial Ru atom", "activation_energy_eV": {"r²SCAN": 4.01, "PBEsol": 4.08, "RPBE": 3.82}}, "along [1-100]": {"carried_in_r²SCAN_by": "Cl as an interstitial, or on a site beside an interstitial Ru atom", "activation_energy_eV": {"r²SCAN": 3.66, "PBEsol": 3.78, "RPBE": 3.47}}, "along [11-2-3]": {"carried_in_r²SCAN_by": "Cl as an interstitial, or on a site beside an interstitial Ru atom", "activation_energy_eV": {"r²SCAN": 2.97, "PBEsol": 3.01, "RPBE": 2.82}}, "segregation_energy_eV_negative_if_bound": {"r²SCAN": -0.9, "PBEsol": -0.88, "RPBE": -0.81}, "easiest_top_over_the_lowest_state_in_the_perfect_crystal_eV": {"r²SCAN": 2.07, "PBEsol": 2.14, "RPBE": 2.01}, "easiest_direction_less_the_perfect_crystal_eV": {"r²SCAN": -1.04, "PBEsol": -1.06, "RPBE": -1.0}, "agreement": "The methods agree on the sign. In r²SCAN, PBEsol and RPBE the activation energy is lower along the boundary. They span 0.06 eV, or 6% of the largest.", "with_the_segregation_energy_counted": {"about": "That difference plus the segregation energy is the change in the activation energy of the flux of Cl, while it's dilute and in equilibrium with the perfect crystal. A strongly bound one soon fills its sites, and then gains less.", "easiest_direction_less_the_perfect_crystal_eV": {"r²SCAN": -1.94, "PBEsol": -1.94, "RPBE": -1.82}, "agreement": "The methods agree on the sign. In r²SCAN, PBEsol and RPBE that flux has a lower activation energy along the boundary. They span 0.12 eV, or 6% of the largest."}, "log10_rates": {"about": "The common logarithm of (kT/h) exp(−E/kT), per second, with that activation energy as E. The prefactor is assumed, and entropies and correlation are left out, so it may be off by a few powers of ten.", "at_100_C": {"easiest direction": {"r²SCAN": -27.2, "PBEsol": -27.8, "RPBE": -25.2, "spread": 2.6}, "perfect crystal": {"r²SCAN": -41.3, "PBEsol": -42.2, "RPBE": -38.7, "spread": 3.5}}, "at_400_C": {"easiest direction": {"r²SCAN": -9.1, "PBEsol": -9.4, "RPBE": -8.0, "spread": 1.4}, "perfect crystal": {"r²SCAN": -16.9, "PBEsol": -17.4, "RPBE": -15.5, "spread": 1.9}}}}, "structures": {"of": "Cl as an interstitial, or on a site beside an interstitial Ru atom, at the boundary, relaxed in r²SCAN", "cell_A": [[9.3673, 5.0477, 0.0], [0.0, 10.0955, 0.0], [0.0, 0.0, 25.3809]], "boundary_at_z_A": 12.69, "symbols": "Ru Ru Ru Ru Ru Ru Ru Ru Ru Ru Ru Ru Ru Ru Ru Ru Ru Ru Ru Ru Ru Ru Ru Ru Ru Ru Ru Ru Ru Ru Ru Ru Ru Ru Ru Ru Ru Ru Ru Ru Ru Ru Ru Ru Ru Ru Ru Ru Ru Ru Ru Ru Ru Ru Ru Ru Ru Ru Ru Ru Ru Ru Ru Ru Ru Ru Ru Ru Ru Ru Ru Ru Ru Ru Ru Ru Ru Ru Ru Ru Ru Ru Ru Ru Ru Ru Ru Ru Ru Ru Ru Ru Ru Ru Ru Ru Ru Ru Ru Ru Ru Ru Ru Ru Ru Ru Ru Ru Ru Ru Ru Ru Ru Ru Ru Ru Ru Ru Ru Ru Ru Ru Ru Ru Ru Ru Ru Ru Ru Ru Ru Ru Ru Ru Ru Ru Ru Ru Ru Ru Ru Ru Ru Ru Ru Ru Ru Ru Ru Ru Ru Ru Ru Ru Ru Ru Ru Ru Ru Ru Ru Ru Ru Ru Ru Ru Ru Ru Ru Ru Ru Ru Ru Ru Ru Ru Cl", "lowest_form_A": [[0.76, 2.33, 0.0], [1.58, 4.86, 0.0], [3.11, 3.06, 1.25], [3.92, 0.54, 1.25], [3.11, 3.06, 24.13], [3.92, 0.54, 24.13], [0.76, 7.38, 0.0], [1.58, 9.9, 0.0], [3.11, 8.11, 1.25], [3.92, 5.59, 1.25], [3.11, 8.11, 24.13], [3.92, 5.59, 24.13], [5.45, 7.38, 0.0], [6.26, 9.9, 0.0], [7.79, 8.11, 1.25], [8.6, 5.59, 1.25], [7.79, 8.11, 24.13], [8.6, 5.59, 24.13], [5.45, 12.43, 0.0], [6.26, 14.95, 0.0], [7.79, 13.16, 1.25], [8.6, 10.64, 1.25], [7.79, 13.16, 24.13], [8.6, 10.64, 24.13], [1.58, 1.25, 2.31], [0.76, 3.77, 2.32], [3.91, 1.97, 3.49], [3.12, 4.5, 3.49], [1.56, 2.69, 4.61], [0.78, 0.17, 4.61], [3.91, 3.43, 5.76], [3.12, 0.91, 5.77], [0.78, 1.62, 6.88], [1.57, 4.14, 6.88], [3.13, 2.36, 8.03], [3.9, 4.88, 8.04], [0.78, 3.08, 9.15], [1.57, 0.55, 9.13], [3.94, 1.28, 10.34], [3.13, 3.83, 10.32], [1.7, 2.01, 11.31], [0.77, 4.5, 11.44], [3.94, 2.71, 12.69], [3.16, 0.18, 12.69], [1.7, 2.01, 14.08], [0.77, 4.5, 13.94], [3.12, 3.83, 15.06], [3.94, 1.28, 15.04], [0.78, 3.08, 16.24], [1.57, 0.55, 16.26], [3.13, 2.36, 17.35], [3.9, 4.88, 17.35], [0.78, 1.62, 18.51], [1.57, 4.14, 18.5], [3.91, 3.43, 19.62], [3.12, 0.91, 19.61], [1.56, 2.69, 20.78], [0.78, 0.16, 20.77], [3.91, 1.97, 21.89], [3.12, 4.5, 21.89], [0.76, 3.77, 23.06], [1.58, 1.25, 23.07], [1.58, 6.3, 2.31], [0.76, 8.82, 2.32], [3.91, 7.02, 3.49], [3.12, 9.54, 3.5], [1.56, 7.74, 4.6], [0.78, 5.22, 4.61], [3.91, 8.48, 5.76], [3.12, 5.96, 5.76], [0.78, 6.66, 6.88], [1.56, 9.18, 6.88], [3.12, 7.4, 8.04], [3.91, 9.92, 8.04], [0.78, 8.11, 9.15], [1.56, 5.59, 9.17], [3.9, 6.32, 10.34], [3.11, 8.83, 10.34], [1.58, 7.0, 11.43], [0.85, 9.45, 11.35], [3.92, 7.76, 12.69], [3.12, 5.22, 12.69], [1.58, 7.0, 13.95], [0.84, 9.45, 14.03], [3.11, 8.83, 15.05], [3.9, 6.32, 15.04], [0.78, 8.11, 16.23], [1.56, 5.59, 16.22], [3.12, 7.4, 17.34], [3.91, 9.93, 17.34], [0.78, 6.66, 18.5], [1.56, 9.18, 18.5], [3.91, 8.48, 19.62], [3.12, 5.96, 19.62], [1.56, 7.74, 20.78], [0.78, 5.22, 20.78], [3.91, 7.02, 21.89], [3.12, 9.54, 21.89], [0.76, 8.82, 23.06], [1.58, 6.3, 23.07], [6.26, 6.3, 2.32], [5.45, 8.82, 2.32], [8.59, 7.02, 3.49], [7.8, 9.54, 3.5], [6.25, 7.74, 4.61], [5.47, 5.22, 4.61], [8.59, 8.48, 5.76], [7.81, 5.95, 5.77], [5.46, 6.66, 6.89], [6.25, 9.19, 6.88], [7.8, 7.42, 8.03], [8.59, 9.93, 8.04], [5.45, 8.13, 9.15], [6.25, 5.6, 9.17], [8.56, 6.35, 10.26], [7.77, 8.86, 10.33], [6.19, 7.04, 11.39], [5.44, 9.56, 11.42], [8.27, 7.84, 12.7], [7.59, 5.19, 12.69], [6.19, 7.04, 13.99], [5.44, 9.56, 13.96], [7.77, 8.86, 15.06], [8.56, 6.35, 15.12], [5.45, 8.13, 16.23], [6.25, 5.6, 16.21], [7.8, 7.42, 17.35], [8.59, 9.93, 17.34], [5.46, 6.66, 18.49], [6.25, 9.19, 18.5], [8.59, 8.48, 19.62], [7.81, 5.95, 19.61], [6.25, 7.74, 20.77], [5.46, 5.22, 20.77], [8.59, 7.02, 21.89], [7.8, 9.54, 21.89], [5.45, 8.82, 23.06], [6.26, 6.3, 23.06], [6.26, 11.34, 2.31], [5.45, 13.87, 2.32], [8.59, 12.07, 3.49], [7.8, 14.59, 3.5], [6.24, 12.79, 4.61], [5.47, 10.26, 4.61], [8.59, 13.52, 5.76], [7.81, 11.0, 5.76], [5.46, 11.71, 6.89], [6.25, 14.24, 6.88], [7.81, 12.45, 8.04], [8.58, 14.98, 8.05], [5.46, 13.18, 9.16], [6.26, 10.65, 9.16], [8.6, 11.36, 10.35], [7.78, 13.87, 10.33], [6.26, 12.08, 11.43], [5.42, 14.6, 11.41], [8.59, 12.82, 12.69], [7.76, 10.33, 12.69], [6.26, 12.08, 13.95], [5.42, 14.6, 13.97], [7.78, 13.87, 15.05], [8.6, 11.35, 15.03], [5.46, 13.18, 16.22], [6.26, 10.65, 16.22], [7.81, 12.45, 17.34], [8.59, 14.98, 17.33], [5.46, 11.72, 18.5], [6.25, 14.24, 18.5], [8.59, 13.52, 19.62], [7.81, 11.0, 19.62], [6.25, 12.79, 20.77], [5.46, 10.26, 20.77], [8.59, 12.07, 21.89], [7.8, 14.59, 21.89], [5.45, 13.87, 23.06], [6.26, 11.35, 23.07], [0.26, 1.07, 12.69]], "top_of_the_easiest_route_A": [[0.76, 2.33, 0.0], [1.58, 4.86, 0.0], [3.11, 3.06, 1.25], [3.92, 0.54, 1.25], [3.11, 3.06, 24.13], [3.92, 0.54, 24.13], [0.76, 7.38, 0.0], [1.58, 9.9, 0.0], [3.11, 8.11, 1.25], [3.92, 5.59, 1.25], [3.11, 8.11, 24.13], [3.92, 5.59, 24.13], [5.45, 7.38, 0.0], [6.26, 9.9, 0.0], [7.79, 8.11, 1.25], [8.6, 5.59, 1.25], [7.79, 8.11, 24.13], [8.6, 5.59, 24.13], [5.45, 12.43, 0.0], [6.26, 14.95, 0.0], [7.79, 13.16, 1.25], [8.6, 10.64, 1.25], [7.79, 13.16, 24.13], [8.6, 10.64, 24.13], [1.58, 1.25, 2.31], [0.76, 3.77, 2.32], [3.91, 1.97, 3.49], [3.12, 4.5, 3.49], [1.56, 2.69, 4.6], [0.78, 0.16, 4.6], [3.91, 3.43, 5.76], [3.12, 0.9, 5.76], [0.78, 1.62, 6.87], [1.57, 4.14, 6.87], [3.13, 2.36, 8.03], [3.9, 4.88, 8.03], [0.77, 3.08, 9.12], [1.56, 0.53, 9.11], [4.0, 1.27, 10.34], [3.15, 3.82, 10.31], [1.74, 1.92, 11.2], [0.77, 4.51, 11.39], [3.94, 2.68, 12.69], [3.14, 0.15, 12.69], [1.75, 1.92, 14.19], [0.77, 4.51, 13.99], [3.15, 3.82, 15.08], [4.01, 1.26, 15.04], [0.77, 3.08, 16.27], [1.57, 0.53, 16.27], [3.14, 2.36, 17.35], [3.9, 4.88, 17.35], [0.78, 1.62, 18.52], [1.57, 4.14, 18.51], [3.91, 3.43, 19.62], [3.12, 0.9, 19.62], [1.56, 2.69, 20.78], [0.78, 0.16, 20.78], [3.91, 1.97, 21.89], [3.12, 4.5, 21.89], [0.76, 3.77, 23.07], [1.58, 1.25, 23.07], [1.58, 6.3, 2.31], [0.76, 8.82, 2.31], [3.91, 7.02, 3.49], [3.12, 9.54, 3.49], [1.56, 7.74, 4.6], [0.78, 5.22, 4.6], [3.91, 8.48, 5.76], [3.12, 5.96, 5.76], [0.78, 6.67, 6.88], [1.56, 9.18, 6.87], [3.12, 7.4, 8.03], [3.91, 9.92, 8.03], [0.78, 8.12, 9.16], [1.56, 5.59, 9.16], [3.88, 6.31, 10.34], [3.12, 8.84, 10.35], [1.56, 7.02, 11.43], [0.8, 9.53, 11.42], [3.92, 7.75, 12.69], [3.11, 5.22, 12.69], [1.57, 7.02, 13.95], [0.8, 9.53, 13.96], [3.12, 8.84, 15.03], [3.88, 6.31, 15.05], [0.78, 8.12, 16.22], [1.56, 5.59, 16.22], [3.12, 7.41, 17.35], [3.91, 9.92, 17.35], [0.78, 6.67, 18.5], [1.56, 9.18, 18.51], [3.91, 8.48, 19.62], [3.12, 5.96, 19.62], [1.56, 7.74, 20.78], [0.78, 5.22, 20.78], [3.91, 7.02, 21.89], [3.12, 9.54, 21.89], [0.76, 8.82, 23.07], [1.58, 6.3, 23.07], [6.26, 6.3, 2.31], [5.45, 8.82, 2.31], [8.59, 7.02, 3.49], [7.8, 9.54, 3.49], [6.25, 7.74, 4.6], [5.46, 5.22, 4.6], [8.59, 8.48, 5.76], [7.8, 5.95, 5.76], [5.46, 6.66, 6.88], [6.25, 9.2, 6.87], [7.8, 7.42, 8.03], [8.59, 9.94, 8.01], [5.44, 8.11, 9.14], [6.25, 5.6, 9.15], [8.6, 6.29, 10.29], [7.75, 8.87, 10.22], [6.15, 6.96, 11.34], [5.48, 9.54, 11.42], [7.76, 8.14, 12.68], [7.76, 5.29, 12.69], [6.15, 6.96, 14.04], [5.48, 9.54, 13.96], [7.76, 8.87, 15.15], [8.61, 6.29, 15.1], [5.44, 8.12, 16.24], [6.25, 5.6, 16.23], [7.81, 7.42, 17.35], [8.6, 9.94, 17.37], [5.46, 6.66, 18.5], [6.25, 9.2, 18.51], [8.59, 8.48, 19.62], [7.81, 5.95, 19.62], [6.25, 7.74, 20.78], [5.46, 5.22, 20.78], [8.59, 7.02, 21.89], [7.8, 9.54, 21.89], [5.45, 8.82, 23.07], [6.26, 6.3, 23.07], [6.26, 11.34, 2.31], [5.44, 13.87, 2.31], [8.59, 12.07, 3.49], [7.8, 14.59, 3.49], [6.24, 12.79, 4.6], [5.47, 10.26, 4.61], [8.59, 13.53, 5.76], [7.8, 11.01, 5.76], [5.46, 11.72, 6.87], [6.24, 14.23, 6.87], [7.82, 12.46, 8.03], [8.59, 14.98, 8.06], [5.47, 13.18, 9.15], [6.26, 10.65, 9.14], [8.6, 11.37, 10.34], [7.8, 13.88, 10.36], [6.24, 12.1, 11.41], [5.43, 14.6, 11.43], [8.61, 12.91, 12.69], [7.78, 10.53, 12.7], [6.24, 12.11, 13.97], [5.43, 14.6, 13.95], [7.8, 13.88, 15.02], [8.61, 11.37, 15.04], [5.47, 13.18, 16.24], [6.26, 10.65, 16.24], [7.82, 12.46, 17.35], [8.59, 14.98, 17.32], [5.46, 11.72, 18.51], [6.25, 14.24, 18.51], [8.59, 13.53, 19.63], [7.81, 11.0, 19.62], [6.25, 12.79, 20.78], [5.47, 10.26, 20.78], [8.59, 12.07, 21.89], [7.8, 14.59, 21.89], [5.44, 13.87, 23.07], [6.26, 11.34, 23.07], [0.32, 2.32, 12.7]]}, "run_times": ["search for forms and paths on the learned potential PET-MAD, 22 runs (95 to 177 atoms): 2 to 1,203 s each on 8 vCPUs (AMD EPYC, Intel Xeon).", "search for forms and paths on the learned potential PET-MAD, 2 runs (175 to 177 atoms): 2,754 to 6,031 s each on 16 vCPUs (AMD EPYC, Intel Xeon).", "force constants on the learned potential PET-MAD, from which DFT's optimiser starts, 11 runs (175 to 177 atoms): 44 to 217 s each on 8 vCPUs (AMD EPYC, Intel Xeon).", "r²SCAN relaxations of forms, paths and saddles in the DFT code, 15 runs (175 to 177 atoms): 12 to 190 s each on one H100.", "r²SCAN single point, with a search for lower electronic states, in the DFT code, 14 runs (175 to 177 atoms): 61 to 81 s each on one H100.", "PBEsol stresses of the perfect crystal, for its lattice, in the DFT code (2 atoms): 13 s on 16 vCPUs (AMD EPYC).", "PBEsol single point, with a search for lower electronic states, in the DFT code, 9 runs (175 to 177 atoms): 26 to 34 s each on one H100.", "RPBE stresses of the perfect crystal, for its lattice, in the DFT code (2 atoms): 13 s on 16 vCPUs (AMD EPYC).", "RPBE single point, with a search for lower electronic states, in the DFT code, 9 runs (175 to 177 atoms): 29 to 41 s each on one H100.", "r²SCAN single point, with a search for lower electronic states, in the DFT code (176 atoms): 61 s on one H200.", "r²SCAN relaxations of forms, paths and saddles in the DFT code, 9 runs (95 to 97 atoms): 210 to 1,091 s each on 8 vCPUs (AMD EPYC 9755, Intel Xeon 6975P-C).", "r²SCAN single point, with a search for lower electronic states, in the DFT code, 9 runs (95 to 97 atoms): 676 to 1,368 s each on 8 vCPUs (AMD EPYC, AMD EPYC 9755, Intel Xeon).", "PBEsol single point, with a search for lower electronic states, in the DFT code, 7 runs (95 to 97 atoms): 264 to 459 s each on 8 vCPUs (AMD EPYC, AMD EPYC 9755).", "RPBE single point, with a search for lower electronic states, in the DFT code, 7 runs (95 to 97 atoms): 291 to 627 s each on 8 vCPUs (AMD EPYC, AMD EPYC 9755, Intel Xeon)."]}